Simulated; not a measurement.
{"formula": "Ra2CmRuO6", "space_group": "Fm-3m", "property": "effective masses", "method": {"name": "r²SCAN without spin–orbit coupling or phonons, as the bare bands' conductivity masses, averaged over each edge's carriers at 300 K", "program": "The DFT code and BoltzTraP2 26.3.1", "known_error": "We have no test on magnets or on f bands, whose masses depend strongly on the functional."}, "notes": ["The distance to the next band is the least at one k-point, among the states within 0.1 eV of the edge.", "A density-of-states mass is that of one band with both spins which would hold as many carriers.", "The moments are held in their order, which a real crystal may have lost at 300 K. Another order, even of nearly the same energy, can halve or double a heavy mass.", "In reality an actinide's 5f bands are much changed by spin–orbit coupling and by correlation, which are left out, so the figures for any edge that is made of them are only a rough guide.", "The remaining notes are on the crystal's structure and ground state.", "Nearly all the compounds of Cm and Ra from which the hull is built are copies of like elements' compounds, so a missing competing phase is likelier than usual.", "The ground state's two gaps alone don't show whether spin–orbit coupling has inverted the bands.", "With spin–orbit coupling a gap in r²SCAN is usually too narrow, unless the bands are inverted, so it needn't be nearer the real one than the gap without.", "The magnetic orders were compared without spin–orbit coupling, which is strong on Ru, and can change which is lowest.", "r²SCAN can choose the wrong magnetic order, or give one to a crystal that really has none."], "caution": "Some of these results are doubtful; see the notes after them.", "structure": {"cell": {"a": 8.534}, "sites": [["Ra", "8c", 0.25, 0.25, 0.25], ["Cm", "4a", 0, 0, 0], ["Ru", "4b", 0.5, 0.5, 0.5], ["O", "24e", 0.2689, 0, 0]], "relaxed_in": "r²SCAN", "starting_structure": "a guess, made by putting other elements into another crystal's structure, with its cell estimated from like compounds, by learned potentials and a fit to DFT's volumes"}, "values": {"electron_mass_mₑ": 0.45, "electron_density_of_states_mass_mₑ": 0.84, "effective_density_of_conduction_states_at_300_K_per_cm3": 1.9e+19, "conduction_bottom_at": "X", "distance_to_the_next_conduction_band_of_its_spin_eV": 0.92, "distance_to_the_conduction_bottom_of_the_other_spin_eV": 2.59, "hole_mass_mₑ": 0.82, "hole_density_of_states_mass_mₑ": 1.9, "effective_density_of_valence_states_at_300_K_per_cm3": 6.5e+19, "valence_top_at": "Γ", "distance_to_the_next_valence_band_of_its_spin_eV": 0.0, "distance_to_the_valence_top_of_the_other_spin_eV": 0.27}, "ground_state": {"method": "r²SCAN", "program": "dft", "energy_above_hull_meV_per_atom": 0, "magnetic_order": "ferrimagnetic"}, "notes_on_the_results": {"notes": ["Spin–orbit coupling, which is left out, takes much of r²SCAN's gap, so the real masses may be far from these, and even several times lighter.", "Three bands of one spin meet at the valence top, to within 5 meV.", "The gap of these bands, 0.53 eV, is well under HSE06's, 1.59, but HSE06 can overstate the gaps of such compounds, so either may be the nearer.", "The real crystal may be a metal, without these band edges.", "The remaining notes are on the crystal's structure and ground state.", "Without a U, the gap in r²SCAN of a compound with moments on an open d shell can be several times too narrow."]}, "run_times": {"this_property": ["r²SCAN single point with band energies (10 atoms, 6×6×6 k-mesh, bands at 20 k-points, spin-polarised): 38 s on 4 vCPUs (Intel Xeon).", "r²SCAN single point with band energies, 5 runs (10 atoms, 6×6×6 k-mesh, spin-polarised): from 12 s (bands at 215 k-points) to 40 s (bands at 320 k-points) on 16 vCPUs, summing to 2.2 min.", "BoltzTraP2, band interpolation and Boltzmann transport (10 atoms, 8 bands, 465 irreducible k-points): 18 s on 4 vCPUs (AMD EPYC).", "Together these used 39 vCPU-minutes."]}}